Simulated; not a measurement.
{"material": "Pm-3m VRh₃(110) on Fd-3m MgSc₂S₄(110)", "family": "metals on semiconductors and insulators", "design": {"substrate": "MgSc2S4", "film": "VRh3", "fit": 1}, "method": "One abrupt interface between two stoichiometric slabs in vacuum, at 0 K, with the film strained to the substrate. Indices are on the axes of each space group's standard setting. Each crystal was relaxed beforehand in r²SCAN+rVV10 in VASP. The learned potential PET-MAD ranked its faces and endings, and with D3 chose the arrangement, and but for magnetic metals and some other magnets set the film's thinning and inner displacements and each slab's far face, which DFT holds as they are. r²SCAN+rVV10 in our DFT code (PAW, 480 eV, dipole correction) relaxed up to 6 Å on each side of the interface, and the same atoms of each slab alone, for up to three pairs of endings. The values are those of the pair with the highest work of separation less the cost of its two cuts, which is the potential's less what the bare slabs gain in DFT. Band edges are those of the unstrained bulk crystals in HSE06, plus any spin–orbit shift from r²SCAN in VASP, lined up by the atoms' potentials in each slab's middle, and followed to the interface along any field there.", "check_against_measurements": {"summary": "The barriers were compared with published measurements on 249 pairs, whatever face was measured and with a pair's two barriers related by its measured gap, and were 0.45 eV off for electrons and 0.53 for holes (root mean square), with the largest misses on wide gaps. Their differences between two substrates under one metal beat predicting none, though for electrons only narrowly without the gaps of over 5 eV, but those between two metals on one substrate didn't: they were 0.44 eV off against 0.38, though 70% of those measured at 0.2 eV or more had the right sign. The works were compared with those of 62 pairs, mostly from liquid drops on ceramics or glass and then raised by 28% (the median by which the solid metals' calculated surface energies exceed their liquids' measured surface tensions), and were 0.76 J/m² too high on average, most of all on nitrides, SiC and diamond, and their differences were worse than predicting none (1.04 against 0.54 J/m²). The dipole is unchecked. Where two metals' barriers were calculated to differ by 0.65 eV or more, the measured difference was typically a third of that, so a ranking of metals is the calculation's, and may not hold in real contacts. The 25 electron barriers that were calculated at 0.6 eV or less, with 1.5 eV or more for holes, were 0.5 eV too low on average. About a fifth of the library was added after this comparison: most of its magnets, ordered alloys and semimetals, every crystal of over 24 atoms, and those with Pr, Nd or a noble gas. Eleven electron barriers with those metals, seven of them Cr's, were then 0.77 eV off, or 0.43 without Cr on BN, which was 2.2 eV too low. Three more were stopped unfinished.", "properties": {"electron barrier": {"bar": "missed, with an error in a change of substrate of 0.63 eV, against a bar of 0.40 and 1.31 for predicting no change", "least_change_taken_as_resolved": "0.65 eV"}, "hole barrier": {"bar": "missed, with an error in a change of substrate of 0.80 eV, against a bar of 0.40 and 1.71 for predicting no change", "least_change_taken_as_resolved": "0.8 eV"}}, "failed": {"a barrier's change between two metals on one substrate": "an error of 0.44 eV, against a bar of 0.40 and 0.38 for predicting no change", "work of separation": "an error in a change of 1.04 J/m², against a bar of 0.45 and 0.54 for predicting no change"}}, "known_limit": "Against measurements of liquid metals on crystals with a gap, this method's works of separation did worse than predicting no change. They are those of ideal, clean faces, and can be many times the measured ones, above all on diamond, SiC and nitrides. Our DFT code often warns that a k-mesh, which is shifted off Γ, lacks the crystal's symmetry. For 107 bulk crystals with that warning, the HSE06 gaps were within 0.1 eV of VASP's. Its effect on the slabs is untested.", "warnings": ["Nothing tests how far the two crystals would react in time, or whether this interface could be grown. Other faces, endings or oxygen contents can give very different values."], "caution": "Some of these results are doubtful; see the notes after them.", "substrate": {"formula": "MgSc2S4", "space_group": "Fd-3m", "lattice_lengths_A": [10.634, 10.634, 10.634], "face": "(110)", "cells_in_the_ending": 1, "outer_planes_before_relaxing": "ScS₂, Mg₂Sc₂S₄ at 2.0 Å (the cut goes through a plane of Sc₂S₄, and leaves it partly filled, with ScS₂)", "on_the_relaxed_bare_face": "each element's outermost atom lies at a depth of 0.0 Å for S, 0.4 Å for Sc and 1.5 Å for Mg", "hse06_gap_eV": 2.61, "r2scan_rvv10_gap_without_spin_orbit_coupling_eV": 1.96, "spin_orbit_coupling_included": false, "bare_ionisation_energy_eV": 6.51, "bare_electron_affinity_eV": 3.9}, "film": {"formula": "VRh3", "space_group": "Pm-3m", "lattice_lengths_A": [3.769, 3.769, 3.769], "face": "(110)", "cells_in_the_ending": 1, "outer_planes_before_relaxing": "Rh₂, VRh at 1.3 Å, Rh₂ at 2.7 Å", "on_the_relaxed_bare_face": "each element's outermost atom lies at a depth of 0.0 Å for Rh and 1.2 Å for V", "note": "The lattice lengths are the unstrained crystal's, and the bare levels the strained film's.", "bare_work_function_eV": 4.32}, "fit": "4 cells of VRh₃(110) on 1 of MgSc₂S₄(110), with [001] along [1-10], in 80.0 Å² and 150 atoms; the film is strained by −0.2% and −0.2% in the plane and +0.3% along its normal", "values": {"electron_barrier_eV": 0.3, "hole_barrier_eV": 2.31, "work_of_separation_J_per_m2": 2.17, "shortest_distance_across_A": 2.24, "interface_dipole_eV": 0.12}, "standard_errors": {"electron_barrier_eV": 0.2, "hole_barrier_eV": 0.2, "interface_dipole_eV": 0.2}, "definitions": {"electron_barrier_eV": "The substrate's conduction edge less the Fermi level.", "hole_barrier_eV": "The Fermi level less the substrate's valence edge.", "work_of_separation_J_per_m2": "The energy to part the interface into two relaxed slabs, with the film still strained.", "shortest_distance_across_A": "The shortest distance between an atom of the substrate and one of the film.", "interface_dipole_eV": "How far joining raises the film's levels against the substrate's, from where a common vacuum level puts them.", "standard_errors": "Rough allowances for tied endings, a field in a slab, charge in r²SCAN's bands or a semimetal's gap on the k-mesh. They aren't statistical, and leave out the method's own error."}, "search": ["the learned potential PET-MAD, with D3's dispersion, relaxed 32 placings of 3 pairs of endings, and has a work of separation of 2.37 J/m² for this one", "MgSc₂S₄ ends, before relaxing and in one cell of its face, in ScS₂, Mg₂Sc₂S₄ at 2.0 Å (the cut goes through a plane of Sc₂S₄, and leaves it partly filled, with ScS₂)", "VRh₃ ends, before relaxing and in one cell of its face, in Rh₂, VRh at 1.3 Å, Rh₂ at 2.7 Å"], "other_endings": ["in the same DFT with VRh₃ ending in Rh, VRh at 1.3 Å, Rh₂ at 2.7 Å (the cut goes through a plane of Rh₂, and leaves it partly filled, with Rh), which ranks 0.31 J/m² behind: electron barrier 0.37 eV, hole barrier 2.23 eV, dipole −0.12 eV and work of separation 2.05 J/m², with a bare work function of 4.16 eV for VRh₃ and V–S nearest across (its joined cell's furthest atom, of S, moved 1.92 Å; less sure, for charge in r²SCAN's own bands, a rearranged joined cell and a rearranged bare slab)", "in the same DFT with VRh₃ ending in VRh, Rh₂ at 1.3 Å, VRh at 2.7 Å, which ranks 0.31 J/m² behind: electron barrier 0.17 eV, hole barrier 2.44 eV, dipole +0.27 eV and work of separation 1.84 J/m², with a bare work function of 4.34 eV for VRh₃ and Rh–S nearest across (its joined cell's furthest atom, of Sc, moved 1.84 Å; less sure, for charge in r²SCAN's own bands, a rearranged joined cell and a rearranged bare slab)"], "bonding": "shortest distance across 2.24 Å (V–S, the film's atom first); contacts within 1.17 times their covalent radii and 0.7 Å of both atoms' shortest: V–S 2.5 per nm² at 2.24–2.28 Å, Rh–S 17.5 per nm² at 2.40–2.71 Å, Rh–Sc 11.3 per nm² at 2.52–2.86 Å, Rh–Mg 2.5 per nm² at 2.74 Å, V–Mg 1.3 per nm² at 3.38 Å", "structure": {"cell_A": [[7.52, 0.0, 0.0], [0.0, 10.634, 0.0], [0.0, 0.0, 44.8]], "symbols": "S Sc S Mg Mg Sc Sc S S S S S S Sc Sc S S Mg Mg Sc Sc S S S S S S Sc Sc S S Mg Mg Sc Sc S S S S S S Sc Sc S S Mg Mg Sc Sc S S S S S S Sc Sc S S Mg Mg Sc Sc S S S S S Sc S V Rh Rh Rh V Rh Rh Rh V Rh Rh Rh V Rh Rh Rh V Rh Rh Rh V Rh Rh Rh V Rh Rh Rh V Rh Rh Rh V Rh Rh Rh V Rh Rh Rh V Rh Rh Rh V Rh Rh Rh V Rh Rh Rh V Rh Rh Rh V Rh Rh Rh V Rh Rh Rh V Rh Rh Rh V Rh Rh Rh V Rh Rh Rh V Rh Rh Rh", "substrate_atoms": 70, "positions_from_the_learned_potential_A": [[3.78, 6.37, 6.74], [3.76, 4.11, 7.26], [3.76, 1.55, 7.08], [3.76, 7.93, 8.57], [7.52, 5.18, 9.14], [2.06, 1.17, 8.92], [5.46, 1.18, 8.92], [5.6, 3.83, 8.88], [5.71, 9.4, 8.82], [1.92, 3.83, 8.87], [1.8, 9.39, 8.82], [3.76, 1.48, 10.69], [0.0, 1.29, 10.47], [0.0, 9.35, 10.58], [3.76, 4.07, 10.77], [3.76, 6.58, 10.79], [7.52, 6.78, 10.83], [0.0, 2.66, 12.58], [3.76, 0.0, 12.58], [5.64, 6.65, 12.58], [1.88, 6.65, 12.58], [1.77, 9.23, 12.58], [1.99, 4.07, 12.58], [5.75, 9.23, 12.58], [5.53, 4.07, 12.58], [0.0, 6.72, 14.35], [3.76, 6.57, 14.35], [3.76, 3.99, 14.46], [0.0, 9.3, 14.46], [0.0, 1.25, 14.57], [3.76, 1.41, 14.57], [3.76, 7.98, 16.34], [0.0, 5.32, 16.34], [1.88, 1.33, 16.34], [5.64, 1.33, 16.34], [5.53, 3.91, 16.34], [5.75, 9.38, 16.34], [1.99, 3.91, 16.34], [1.77, 9.38, 16.34], [3.76, 1.41, 18.11], [0.0, 1.25, 18.11], [0.0, 9.3, 18.22], [3.76, 3.99, 18.22], [3.76, 6.57, 18.33], [0.0, 6.72, 18.33], [0.0, 2.66, 20.06], [3.76, 10.56, 19.99], [5.65, 6.65, 20.09], [1.87, 6.65, 20.09], [1.76, 9.2, 20.18], [1.98, 4.07, 20.08], [5.77, 9.2, 20.18], [5.54, 4.07, 20.08], [0.0, 6.69, 21.94], [3.76, 6.53, 21.83], [3.76, 3.98, 21.84], [0.0, 9.21, 22.09], [0.0, 1.15, 22.0], [3.76, 1.39, 21.97], [3.76, 8.35, 23.45], [0.0, 5.76, 24.25], [1.86, 1.34, 23.65], [5.66, 1.34, 23.64], [5.78, 3.87, 23.67], [5.84, 9.41, 24.07], [1.74, 3.87, 23.68], [1.68, 9.42, 24.08], [3.76, 1.36, 25.36], [3.76, 4.02, 25.09], [3.76, 6.63, 25.25], [3.75, 6.83, 37.91], [3.75, 9.49, 38.06], [5.63, 5.51, 36.89], [5.63, 8.15, 36.89], [3.75, 9.49, 35.5], [3.75, 6.83, 35.49], [5.63, 8.16, 34.16], [5.63, 5.5, 34.16], [3.75, 6.83, 32.83], [3.75, 9.49, 32.83], [5.63, 5.5, 31.5], [5.63, 8.16, 31.5], [3.75, 9.48, 30.13], [3.75, 6.84, 30.21], [5.63, 8.15, 28.83], [5.61, 5.48, 28.9], [3.75, 6.87, 27.57], [3.75, 9.46, 27.55], [5.67, 5.52, 26.29], [5.71, 8.12, 26.17], [3.75, 1.51, 37.91], [3.75, 4.17, 38.06], [5.63, 0.2, 36.89], [5.63, 2.83, 36.89], [3.75, 4.17, 35.5], [3.75, 1.51, 35.49], [5.63, 2.85, 34.16], [5.63, 0.18, 34.16], [3.75, 1.51, 32.83], [3.75, 4.17, 32.83], [5.63, 0.18, 31.5], [5.63, 2.84, 31.5], [3.76, 4.16, 30.19], [3.75, 1.51, 30.2], [5.66, 2.83, 28.83], [5.62, 0.18, 28.82], [3.75, 1.58, 27.59], [3.75, 4.14, 27.63], [5.67, 0.15, 26.14], [5.93, 2.84, 26.13], [7.51, 6.83, 37.91], [7.51, 9.49, 38.06], [1.87, 5.51, 36.89], [1.87, 8.15, 36.89], [7.51, 9.49, 35.5], [7.51, 6.83, 35.49], [1.87, 8.16, 34.16], [1.87, 5.5, 34.16], [7.51, 6.83, 32.83], [7.51, 9.49, 32.83], [1.87, 5.5, 31.5], [1.87, 8.16, 31.5], [7.51, 9.49, 30.14], [7.51, 6.83, 30.18], [1.87, 8.15, 28.83], [1.9, 5.49, 28.9], [7.51, 6.84, 27.48], [7.51, 9.49, 27.52], [1.84, 5.53, 26.29], [1.81, 8.12, 26.17], [7.51, 1.51, 37.91], [7.51, 4.17, 38.06], [1.87, 0.2, 36.89], [1.87, 2.83, 36.89], [7.51, 4.17, 35.5], [7.51, 1.51, 35.49], [1.87, 2.85, 34.16], [1.87, 0.18, 34.16], [7.51, 1.51, 32.83], [7.51, 4.17, 32.83], [1.87, 0.18, 31.5], [1.87, 2.84, 31.5], [7.51, 4.18, 30.17], [7.51, 1.5, 30.17], [1.84, 2.83, 28.83], [1.89, 0.18, 28.82], [7.51, 1.44, 27.5], [7.52, 4.26, 27.6], [1.84, 0.15, 26.14], [1.6, 2.84, 26.14]], "relaxed_positions_A": [[3.78, 6.37, 6.74], [3.76, 4.11, 7.26], [3.76, 1.55, 7.08], [3.76, 7.93, 8.57], [7.52, 5.18, 9.14], [2.06, 1.17, 8.92], [5.46, 1.18, 8.92], [5.6, 3.83, 8.88], [5.71, 9.4, 8.82], [1.92, 3.83, 8.87], [1.8, 9.39, 8.82], [3.76, 1.48, 10.69], [0.0, 1.29, 10.47], [0.0, 9.35, 10.58], [3.76, 4.07, 10.77], [3.76, 6.58, 10.79], [7.52, 6.78, 10.83], [0.0, 2.66, 12.58], [3.76, 0.0, 12.58], [5.64, 6.65, 12.58], [1.88, 6.65, 12.58], [1.77, 9.23, 12.58], [1.99, 4.07, 12.58], [5.75, 9.23, 12.58], [5.53, 4.07, 12.58], [0.0, 6.72, 14.35], [3.76, 6.57, 14.35], [3.76, 3.99, 14.46], [0.0, 9.3, 14.46], [0.0, 1.25, 14.57], [3.76, 1.41, 14.57], [3.76, 7.98, 16.34], [0.0, 5.32, 16.34], [1.88, 1.33, 16.34], [5.64, 1.33, 16.34], [5.53, 3.91, 16.34], [5.75, 9.38, 16.34], [1.99, 3.91, 16.34], [1.77, 9.38, 16.34], [3.76, 1.41, 18.11], [0.0, 1.25, 18.11], [0.0, 9.3, 18.22], [3.76, 3.99, 18.22], [3.76, 6.57, 18.33], [0.0, 6.72, 18.33], [-0.0, 2.66, 20.1], [3.76, 10.56, 20.01], [5.65, 6.65, 20.11], [1.87, 6.65, 20.11], [1.75, 9.2, 20.16], [1.98, 4.07, 20.06], [5.77, 9.2, 20.16], [5.53, 4.07, 20.06], [-0.0, 6.69, 21.92], [3.76, 6.53, 21.84], [3.76, 3.95, 21.87], [-0.0, 9.23, 22.11], [-0.0, 1.15, 22.0], [3.76, 1.38, 21.96], [3.76, 8.32, 23.5], [-0.0, 5.75, 24.26], [1.87, 1.33, 23.67], [5.64, 1.33, 23.67], [5.76, 3.87, 23.66], [5.84, 9.41, 24.07], [1.75, 3.86, 23.66], [1.68, 9.41, 24.07], [3.76, 1.37, 25.42], [3.75, 4.01, 25.15], [3.76, 6.65, 25.32], [3.76, 6.82, 37.94], [3.76, 9.48, 38.09], [5.64, 5.51, 36.92], [5.64, 8.14, 36.91], [3.76, 9.48, 35.53], [3.76, 6.82, 35.52], [5.64, 8.16, 34.19], [5.64, 5.49, 34.19], [3.76, 6.82, 32.86], [3.76, 9.48, 32.86], [5.64, 5.49, 31.52], [5.64, 8.15, 31.52], [3.76, 9.46, 30.15], [3.76, 6.82, 30.24], [5.64, 8.14, 28.87], [5.64, 5.47, 28.92], [3.76, 6.84, 27.6], [3.76, 9.46, 27.6], [5.69, 5.52, 26.29], [5.69, 8.13, 26.2], [3.76, 1.51, 37.94], [3.76, 4.16, 38.09], [5.64, 0.19, 36.92], [5.64, 2.82, 36.91], [3.76, 4.17, 35.53], [3.76, 1.51, 35.52], [5.64, 2.84, 34.19], [5.64, 0.17, 34.19], [3.76, 1.51, 32.86], [3.76, 4.17, 32.86], [5.64, 0.18, 31.52], [5.64, 2.84, 31.52], [3.76, 4.15, 30.21], [3.76, 1.51, 30.24], [5.67, 2.81, 28.84], [5.63, 0.18, 28.86], [3.76, 1.53, 27.65], [3.76, 4.15, 27.67], [5.68, 0.15, 26.18], [5.93, 2.83, 26.08], [7.52, 6.82, 37.94], [7.52, 9.48, 38.09], [1.88, 5.51, 36.92], [1.88, 8.14, 36.91], [7.52, 9.48, 35.53], [7.52, 6.82, 35.52], [1.88, 8.16, 34.19], [1.88, 5.49, 34.19], [7.52, 6.82, 32.86], [7.52, 9.48, 32.86], [1.88, 5.49, 31.52], [1.88, 8.15, 31.52], [7.52, 9.48, 30.18], [7.52, 6.83, 30.21], [1.87, 8.14, 28.87], [1.88, 5.47, 28.92], [7.52, 6.86, 27.45], [7.52, 9.48, 27.57], [1.82, 5.52, 26.29], [1.82, 8.13, 26.2], [7.52, 1.51, 37.94], [7.52, 4.16, 38.09], [1.88, 0.19, 36.92], [1.88, 2.82, 36.91], [7.52, 4.17, 35.53], [7.52, 1.51, 35.52], [1.88, 2.84, 34.19], [1.88, 0.17, 34.19], [7.52, 1.51, 32.86], [7.52, 4.17, 32.86], [1.88, 0.18, 31.52], [1.88, 2.84, 31.52], [7.52, 4.17, 30.19], [7.52, 1.49, 30.2], [1.85, 2.81, 28.84], [1.89, 0.18, 28.85], [7.52, 1.45, 27.53], [7.52, 4.22, 27.62], [1.83, 0.15, 26.18], [1.58, 2.83, 26.07]], "largest_force_eV_per_A": 0.057}, "notes_on_the_results": {"warnings": ["MgSc₂S₄'s bare levels, and so the dipole, are those of its partly filled plane, and may be far from a real surface's. So may the line-up, where the crystals hardly bond.", "The Fermi level has reached r²SCAN's own conduction band, whose carriers hold it back, so the barriers are less sure. The edges are read just behind the relaxed atoms.", "Alone, the slab of MgSc₂S₄ has rearranged, moving an atom of Mg by 1.8 Å. Its bare levels are that slab's, and the work is measured against it."]}, "run_times": ["structure search with the learned potential PET-MAD and D3 (150 atoms): 452 s on 16 vCPUs (AMD EPYC).", "r²SCAN+rVV10 potentials and edges of a bulk crystal in our DFT code (14 atoms): 10 s on 16 vCPUs (AMD EPYC).", "HSE06 band edges of a bulk crystal in our DFT code (14 atoms): 12 s on 16 vCPUs (AMD EPYC).", "r²SCAN+rVV10 relaxation of a slab in our DFT code, 7 runs (70 to 150 atoms): 36 to 472 s each on 16 vCPUs (AMD EPYC, Intel Xeon).", "r²SCAN+rVV10 single point of a slab in our DFT code, 3 runs (150 atoms): 126 to 268 s each on 60 vCPUs (AMD EPYC, Intel Xeon).", "r²SCAN+rVV10 single point of a slab in our DFT code, 4 runs (70 to 80 atoms): 42 to 116 s each on 16 vCPUs (AMD EPYC)."]}